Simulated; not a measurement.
{"series": "Interstitial S at the dislocations of Rh", "what_changes": "the dislocation", "about": "These values are gathered from the members' own records, and the series may have further members that aren't given here. A pair of members is compared in the methods that have both. The methods disagree on it if two put it in opposite orders, each by more than any stated margin, and it's otherwise too close to tell if one is within that margin. Signs are counted likewise. A percentage is null where the mean size is within the margin. Agreement between methods doesn't show that they're right.", "quantities": [{"quantity": "the binding energy at the best place found, in eV (positive for attraction)", "methods_and_checks": ["Plane-wave PAW DFT, on periodic arrays of dislocations 1 to 4 nm apart. PBEsol relaxed the structures, or RPBE those of Fe, Co and Ni, and the other methods are single points. This kind of calculation narrowly missed its check against measurements. r²SCAN gave 9 of 13 bindings within a factor of 1.5 (median error 18%), while H in Al, N in Fe, O in Ta and Ag in Al were 36 to 70% too weak. Differences between like cases had 13 of 16 signs right, but a median error of 53%, where 50% was allowed. That covers only the hosts Al, Fe, Ni, Cu, Ag, Ta and W."], "members": [{"member": "1/2⟨110⟩ edge dislocation", "RPBE": 2.0}, {"member": "1/2⟨110⟩ 60° dislocation"}]}]}